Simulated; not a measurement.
{"formula": "Sc4Pd7Si2", "space_group": "Pbam", "property": "Bader charges", "method": {"name": "r²SCAN, with Bader's analysis of the density", "program": "our DFT code", "known_error": "In our tests on over 100 crystals, our DFT code's and VASP's mean charges of an element differed by 0.01 e in the median, and by about 0.3 e at most, in perchlorates, where our DFT code's match a calculation with all the electrons."}, "notes": ["Sites are numbered by element in the order of the structure's list, and are given only where an element's atoms differ by 0.05 e or more.", "A Bader charge is not an oxidation state: in a salt it's usually smaller, and in an alloy it also counts how the atoms share the space.", "Our own script averages the atoms' charges, and gives any maximum of the density on a bond between two like atoms of a non-metal or metalloid to those atoms.", "Electrons between the atoms, as in an electride, count as an atom's unless the density has a maximum there."], "values": {"mean_charges_e": {"Sc": 1.63, "Pd": -0.98, "Si": 0.17}, "charges_of_unlike_sites_e": {"Pd1": -0.64, "Pd2": -0.92, "Pd3": -1.13, "Pd4": -1.05}, "mean_basin_volumes_Å3": {"Sc": 10.7, "Pd": 20.1, "Si": 13.9}}, "structure": {"cell": {"a": 6.546, "b": 16.473, "c": 3.924}, "sites": [["Sc", "4g", 0.0245, 0.2885, 0], ["Sc", "4g", 0.2176, 0.539, 0], ["Pd", "2b", 0, 0, 0.5], ["Pd", "4g", 0.0927, 0.8844, 0], ["Pd", "4h", 0.0908, 0.4215, 0.5], ["Pd", "4h", 0.209, 0.1666, 0.5], ["Si", "4h", 0.1666, 0.8094, 0.5]], "relaxed_in": "r²SCAN", "starting_structure": "a guess, made by putting other elements into another crystal's structure, and relaxing or resizing it with learned potentials"}, "ground_state": {"method": "r²SCAN", "program": "our DFT code", "energy_above_hull_meV_per_atom": 9, "magnetic_order": "none"}, "run_times": {"this_property": ["Our DFT code, r²SCAN single point with Bader charges (26 atoms, 216 k-points): 54 s on 16 vCPUs (Intel Xeon)."]}}